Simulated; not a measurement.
{"formula": "TaPdPt", "space_group": "Ama2", "property": "plasma frequency and Fermi velocity", "method": {"name": "r²SCAN", "program": "The DFT code and BoltzTraP2 26.3.1", "known_error": "In our tests on 28 metals, its plasma frequencies missed the measured ones by 13% in the median and were mostly too high, most of all in the magnets Fe and FeSn, at 1.7 and 2.6 times the measured."}, "notes": ["BoltzTraP2 interpolated the bands from 345 irreducible k-points. The sums over the Fermi surface are at 300 K, without spin–orbit coupling. The plasma frequency is Drude's, unscreened. All electrons are taken to have one mean free path λ, which isn't calculated. Correlations that make electrons heavier are left out."], "values": {"plasma_frequency_eV": 4.16, "rms_fermi_velocity_1e5_m_per_s": 5.28, "resistivity_times_mean_free_path_1e-16_ohm_m2": 16.0, "lowest_plasma_frequency_eV": 4.12, "highest_plasma_frequency_eV": 4.21, "resistivity_times_mean_free_path_along_best_axis_1e-16_ohm_m2": 15.7, "resistivity_times_mean_free_path_along_worst_axis_1e-16_ohm_m2": 16.4}, "structure": {"cell": {"a": 4.762, "b": 4.778, "c": 8.418}, "sites": [["Ta", "4b", 0.25, 0.238, 0], ["Pd", "4b", 0.25, 0.2307, 0.3324], ["Pt", "4b", 0.25, 0.2302, 0.6569]], "relaxed_in": "r²SCAN", "starting_structure": "a guess, made by putting other elements into another crystal's structure, and relaxing or resizing it with learned potentials"}, "ground_state": {"method": "r²SCAN", "program": "dft", "energy_above_hull_meV_per_atom": 0, "magnetic_order": "none"}, "notes_on_the_results": {"notes": ["The plasma frequency is 4.21 eV along a, 4.17 along b and 4.12 along c, with a root mean square of 4.16. On their own k-mesh, these sums have 0.38 states per eV and atom at the Fermi level.", "The resistivity times λ is 15.7 × 10⁻¹⁶ Ω m² along a, 15.9 along c and 16.4 along b, with a harmonic mean of 16.0."]}, "run_times": {"this_property": ["r²SCAN single point with band energies, 2 runs (6 atoms, 448 k-points): 29 s (bands at 138 k-points) and 48 s (bands at 320 k-points) on 4 vCPUs (AMD EPYC).", "r²SCAN single point with band energies (6 atoms, 448 k-points, bands at 345 k-points): 10 s on 16 vCPUs (AMD EPYC).", "BoltzTraP2, band interpolation and Boltzmann transport, 2 runs (6 atoms, 2 bands): 7 s (138 irreducible k-points) and 7 s (345 irreducible k-points) on 4 vCPUs.", "Together these used 8.7 vCPU-minutes."]}}